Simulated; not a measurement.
{"formula": "KGdO2", "space_group": "P6_3/mmc", "property": "refractive index and optical absorption", "method": {"name": "r²SCAN by independent particles, moved to HSE06's gap, without excitons, local fields, phonons or spin–orbit coupling", "program": "dft", "known_error": "We have no test on magnets, and in our tests on 54 other crystals with direct gaps over 1.2 eV, it missed the refractive index measured below the gap by 3% on average."}, "notes": ["In a magnet one shift for all transitions is crude, and those within an ion's own shell, which colour many such crystals, are missing. r²SCAN misplaces the f levels of Gd, so the transitions from or to them are unreliable.", "The remaining notes are on the crystal's structure and ground state.", "The gap in r²SCAN is typically 20 to 30% too narrow, by our tests.", "r²SCAN can choose the wrong magnetic order, or give one to a crystal that really has none."], "caution": "Some of these results are doubtful; see the notes after them.", "structure": {"cell": {"a": 3.511, "c": 12.467}, "sites": [["K", "2c", "1/3", "2/3", 0.25], ["Gd", "2a", 0, 0, 0], ["O", "4f", "1/3", "2/3", 0.5943]], "relaxed_in": "r²SCAN", "starting_structure": "a guess, made by putting other elements into another crystal's structure, and relaxing or resizing it with learned potentials"}, "values": {"refractive_index_at_long_wavelengths": 1.84, "electronic_permittivity": 3.4, "refractive_index_at_589_nm": 1.88, "refractive_index_at_589_nm_by_polarisation": {"across c": 1.91, "along c": 1.81}, "birefringence_at_long_wavelengths": 0.084, "birefringence_at_589_nm": 0.092, "abbe_number": 39, "onset_of_direct_absorption_at_1_per_μm_eV": 5.51, "onset_above_band_gap_eV": 0.09, "onset_of_direct_absorption_at_10_per_μm_eV": 5.72, "direct_absorption_at_589_nm_per_μm": 0, "efficiency_of_an_ideal_solar_cell_0.5_μm_thick_by_direct_absorption_percent": 0.0}, "ground_state": {"method": "r²SCAN", "program": "dft", "energy_above_hull_meV_per_atom": 0, "magnetic_order": "antiferromagnetic"}, "notes_on_the_results": {"notes": ["Every transition is moved up by 1.13 eV, which makes the least direct gap 5.41 eV, as in HSE06. That is also its band gap.", "The transition across r²SCAN's least direct gap is weak: its Kane energy 2|p|²/m is 0.57 eV, as a mean over polarisations (0.86 across c and 0.00 along c). That is summed over the 2 transitions within about 0.03 eV of the lowest. The first transition at that point whose mean Kane energy is 1 eV or more lies 0.15 eV higher.", "Some polarisation reaches 1 per μm at 5.43 eV, and at 5.60 eV all of them do, a spread of 0.17 eV. By axis, it is first reached at 5.47 eV across c and 5.60 eV along c.", "Up to 12 eV, the mean ε₂, smoothed by 0.1 eV, has peaks of 3.2 at 6.8 eV, 3.2 at 8.1 eV and 4.3 at 11.3 eV.", "The order of its spins splits polarisations that the given structure makes alike, so the spread of the onsets is unsure, and the birefringence may owe something to that order.", "The onsets share the error of HSE06's gap. In our tests on crystals other than halides to which it gave 4 to 6 eV, HSE06 missed 14 measured band gaps by 0.4 eV on average, nearly always too narrow, and 28 edges of absorption by as much, either way."]}, "run_times": {"this_property": ["HSE06 single point with band energies (16 atoms, 30 k-points, bands at 6 k-points, spin-polarised): 73 s on 16 vCPUs (Intel Xeon).", "r²SCAN single point with independent-particle optics (16 atoms, 162 k-points, 181 bands, k·p interpolation between the k-points, spin-polarised): 82 s on 16 vCPUs (Intel Xeon).", "r²SCAN single point with independent-particle optics (16 atoms, 162 k-points, 1 k-point for the optics, 79 empty bands, spin-polarised): 57 s on 16 vCPUs (Intel Xeon).", "Together these used 57 vCPU-minutes."]}}